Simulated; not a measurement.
{"series": "Paramagnetic pairs with Ca on a site of Al in wurtzite AlN, at the charge +1", "what_changes": "its partner (a small v is a vacancy)", "about": "These values are gathered from the members' own records, and the series may have further members that aren't given here. A pair of members is compared in the methods that have both. The methods disagree on it if two put it in opposite orders, each by more than any stated margin, and it's otherwise too close to tell if one is within that margin. Signs are counted likewise. A percentage is null where the mean size is within the margin. Agreement between methods doesn't show that they're right.", "quantities": [{"quantity": "the principal hyperfine coupling of ²⁷Al, for the shell and along the axis where it's largest in HSE06, in MHz", "methods_and_checks": ["These are calculated by DFT in VASP, in HSE06, a dielectric-dependent PBE0, r²SCAN and PBEsol, all at HSE06's static structure, with no spin–orbit coupling. Even in the hybrids, a small isotropic part can be off by tens of per cent or more for that reason, as each record's tests on radicals show. Each cell has one k-point. For the same spin density a coupling goes as 1/S. Against measured couplings, HSE06's median error in size was 7% for nuclei other than transition-metal guests' own, which passed our check, and 39% for those, which missed it: d³ and d⁵ ions were too small, and the d⁷ and d⁸ ions of Co, Ni and Cu too large."], "members": [{"member": "B_Al, S = 1", "HSE06": -27.5, "DD-PBE0": -27.3, "r²SCAN": -27.2, "PBEsol": -20.8}, {"member": "C_N, S = 1/2", "note": "never the lowest charge", "HSE06": -29.5, "DD-PBE0": -29.3, "r²SCAN": -27.0, "PBEsol": -19.1}, {"member": "Ca_Al, S = 3/2", "note": "another state is close", "HSE06": -10.3, "DD-PBE0": -10.3, "r²SCAN": -9.63, "PBEsol": -7.63}, {"member": "Ga_Al, S = 1", "HSE06": -14.8, "DD-PBE0": -14.7, "r²SCAN": -13.8, "PBEsol": -9.72}, {"member": "Ge_Al, S = 1/2", "HSE06": -28.9, "DD-PBE0": -28.7, "r²SCAN": -27.3, "PBEsol": -20.1}, {"member": "H_i, S = 1/2", "HSE06": -29.4, "DD-PBE0": -29.3, "r²SCAN": -27.7, "PBEsol": -19.6}, {"member": "Hf_Al, S = 1/2", "HSE06": -29.7, "DD-PBE0": -29.6, "r²SCAN": -27.3, "PBEsol": -19.6}, {"member": "Mg_Al, S = 3/2", "note": "another state is close", "HSE06": -9.72, "DD-PBE0": -9.66, "r²SCAN": -8.94, "PBEsol": -6.13}, {"member": "O_N, S = 1/2", "HSE06": -29.4, "DD-PBE0": -29.3, "r²SCAN": -27.7, "PBEsol": -19.8}, {"member": "S_N, S = 1/2", "HSE06": -29.2, "DD-PBE0": -29.0, "r²SCAN": -26.3, "PBEsol": -18.6}, {"member": "Sc_Al, S = 1", "HSE06": -14.5, "DD-PBE0": -14.4, "r²SCAN": -13.5, "PBEsol": -9.75}, {"member": "Si_Al, S = 1/2", "HSE06": -29.7, "DD-PBE0": -29.5, "r²SCAN": -27.6, "PBEsol": -20.0}, {"member": "Ti_Al, S = 1/2", "HSE06": -29.8, "DD-PBE0": -29.7, "r²SCAN": -27.4, "PBEsol": -19.6}, {"member": "Y_Al, S = 1", "HSE06": -14.6, "DD-PBE0": -14.6, "r²SCAN": -13.5, "PBEsol": -9.44}, {"member": "Zn_Al, S = 3/2", "note": "another state is close", "HSE06": -9.75, "DD-PBE0": -9.69, "r²SCAN": -8.87, "PBEsol": -5.94}, {"member": "Zr_Al, S = 1/2", "note": "a small coupling of Zr is rough", "HSE06": -29.7, "DD-PBE0": -29.6, "r²SCAN": -27.3, "PBEsol": -19.9}, {"member": "v_N, S = 1/2", "HSE06": 117.0, "DD-PBE0": 116.0, "r²SCAN": 136.0, "PBEsol": 128.0}], "agreement": {"margin": 1.0, "all methods": {"on_each_member's_sign": {"agree": 17, "disagree": 0}, "on_each_pair's_order": {"agree": 85, "disagree": 5, "too_close_to_tell": 46}}, "DD-PBE0 against HSE06": {"on_each_member's_sign": {"agree": 17, "disagree": 0}, "on_each_pair's_order": {"agree": 94, "disagree": 0, "too_close_to_tell": 42}, "mean_difference": 0.0482, "mean_absolute_difference_as_percent_of_the_mean_size": 0.6, "mean_absolute_difference_in_changes_between_members_as_percent_of_their_mean_size": 0.8}, "r²SCAN against HSE06": {"on_each_member's_sign": {"agree": 17, "disagree": 0}, "on_each_pair's_order": {"agree": 85, "disagree": 0, "too_close_to_tell": 51}, "mean_difference": 2.61, "mean_absolute_difference_as_percent_of_the_mean_size": 9.2, "mean_absolute_difference_in_changes_between_members_as_percent_of_their_mean_size": 11.7}, "PBEsol against HSE06": {"on_each_member's_sign": {"agree": 17, "disagree": 0}, "on_each_pair's_order": {"agree": 85, "disagree": 5, "too_close_to_tell": 46}, "mean_difference": 7.75, "mean_absolute_difference_as_percent_of_the_mean_size": 27.3, "mean_absolute_difference_in_changes_between_members_as_percent_of_their_mean_size": 13.4}}}, {"quantity": "the principal hyperfine coupling of ¹⁴N, for the shell and along the axis where it's largest in HSE06, in MHz", "methods_and_checks": ["These are calculated by DFT in VASP, in HSE06, a dielectric-dependent PBE0, r²SCAN and PBEsol, all at HSE06's static structure, with no spin–orbit coupling. Even in the hybrids, a small isotropic part can be off by tens of per cent or more for that reason, as each record's tests on radicals show. Each cell has one k-point. For the same spin density a coupling goes as 1/S. Against measured couplings, HSE06's median error in size was 7% for nuclei other than transition-metal guests' own, which passed our check, and 39% for those, which missed it: d³ and d⁵ ions were too small, and the d⁷ and d⁸ ions of Co, Ni and Cu too large."], "members": [{"member": "B_Al, S = 1", "HSE06": 49.8, "DD-PBE0": 49.4, "r²SCAN": 59.9, "PBEsol": 38.6}, {"member": "C_N, S = 1/2", "note": "never the lowest charge", "HSE06": 92.6, "DD-PBE0": 91.8, "r²SCAN": 105.0, "PBEsol": 62.8}, {"member": "Ca_Al, S = 3/2", "note": "another state is close", "HSE06": 32.0, "DD-PBE0": 31.7, "r²SCAN": 36.6, "PBEsol": 22.6}, {"member": "Ga_Al, S = 1", "HSE06": 48.1, "DD-PBE0": 47.7, "r²SCAN": 55.5, "PBEsol": 32.7}, {"member": "Ge_Al, S = 1/2", "HSE06": 96.2, "DD-PBE0": 95.4, "r²SCAN": 112.0, "PBEsol": 68.3}, {"member": "H_i, S = 1/2", "HSE06": 94.4, "DD-PBE0": 93.7, "r²SCAN": 110.0, "PBEsol": 64.4}, {"member": "Hf_Al, S = 1/2", "HSE06": 96.1, "DD-PBE0": 95.3, "r²SCAN": 109.0, "PBEsol": 66.6}, {"member": "Mg_Al, S = 3/2", "note": "another state is close", "HSE06": 31.2, "DD-PBE0": 30.9, "r²SCAN": 35.5, "PBEsol": 20.2}, {"member": "O_N, S = 1/2", "HSE06": 94.8, "DD-PBE0": 94.0, "r²SCAN": 110.0, "PBEsol": 64.8}, {"member": "S_N, S = 1/2", "HSE06": 95.6, "DD-PBE0": 94.8, "r²SCAN": 106.0, "PBEsol": 64.1}, {"member": "Sc_Al, S = 1", "HSE06": 47.5, "DD-PBE0": 47.1, "r²SCAN": 54.8, "PBEsol": 32.8}, {"member": "Si_Al, S = 1/2", "HSE06": 95.3, "DD-PBE0": 94.5, "r²SCAN": 110.0, "PBEsol": 66.8}, {"member": "Ti_Al, S = 1/2", "HSE06": 95.5, "DD-PBE0": 94.6, "r²SCAN": 109.0, "PBEsol": 66.0}, {"member": "Y_Al, S = 1", "HSE06": 47.7, "DD-PBE0": 47.4, "r²SCAN": 55.1, "PBEsol": 33.3}, {"member": "Zn_Al, S = 3/2", "note": "another state is close", "HSE06": 31.1, "DD-PBE0": 30.8, "r²SCAN": 35.2, "PBEsol": 20.1}, {"member": "Zr_Al, S = 1/2", "note": "a small coupling of Zr is rough", "HSE06": 96.1, "DD-PBE0": 95.2, "r²SCAN": 109.0, "PBEsol": 67.0}, {"member": "v_N, S = 1/2", "HSE06": 11.8, "DD-PBE0": 11.8, "r²SCAN": 13.2, "PBEsol": 10.8}], "agreement": {"margin": 1.0, "all methods": {"on_each_member's_sign": {"agree": 17, "disagree": 0}, "on_each_pair's_order": {"agree": 103, "disagree": 1, "too_close_to_tell": 32}}, "DD-PBE0 against HSE06": {"on_each_member's_sign": {"agree": 17, "disagree": 0}, "on_each_pair's_order": {"agree": 109, "disagree": 0, "too_close_to_tell": 27}, "mean_difference": -0.571, "mean_absolute_difference_as_percent_of_the_mean_size": 0.8, "mean_absolute_difference_in_changes_between_members_as_percent_of_their_mean_size": 0.9}, "r²SCAN against HSE06": {"on_each_member's_sign": {"agree": 17, "disagree": 0}, "on_each_pair's_order": {"agree": 103, "disagree": 1, "too_close_to_tell": 32}, "mean_difference": 10.0, "mean_absolute_difference_as_percent_of_the_mean_size": 14.7, "mean_absolute_difference_in_changes_between_members_as_percent_of_their_mean_size": 15.9}, "PBEsol against HSE06": {"on_each_member's_sign": {"agree": 17, "disagree": 0}, "on_each_pair's_order": {"agree": 109, "disagree": 0, "too_close_to_tell": 27}, "mean_difference": -20.8, "mean_absolute_difference_as_percent_of_the_mean_size": 30.6, "mean_absolute_difference_in_changes_between_members_as_percent_of_their_mean_size": 32.7}}}]}